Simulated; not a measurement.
{"formula": "Fr2RbCmF6", "space_group": "Fm-3m", "property": "magnetic ground state among collinear orders", "method": {"name": "r²SCAN", "program": "dft", "known_error": "On compounds of Ce, Yb and the actinides in our tests, it told rightly whether a magnet has a net moment or is an antiferromagnet in 29 of 41, and gave moments to 30 of 43 that have no magnetic order."}, "notes": ["The moments are spins alone, and a site's is that within a sphere whose radius is about 0.4 of its atom's shortest bond.", "The values with spin–orbit coupling rest on a further run, with no atom moved and the spins started along c. All the others leave it out.", "Nearly all the compounds of Cm and Fr from which the hull is built are copies of like elements' compounds, so a missing competing phase is likelier than usual.", "The gap of a halide in r²SCAN is typically 25 to 35% too narrow, by our tests.", "With spin–orbit coupling a gap in r²SCAN is usually too narrow, so it needn't be nearer the real one than the gap without."], "caution": "Some of these results are doubtful; see the notes after them.", "structure": {"cell": {"a": 9.879}, "sites": [["Fr", "8c", 0.25, 0.25, 0.25], ["Rb", "4a", 0, 0, 0], ["Cm", "4b", 0.5, 0.5, 0.5], ["F", "24e", 0.2707, 0, 0]], "relaxed_in": "r²SCAN", "starting_structure": "a guess, made by putting other elements into another crystal's structure, with its cell estimated from like compounds, by learned potentials and a fit to DFT's volumes"}, "values": {"magnetic_order": "ferromagnetic", "kind_of_order_is_decided_in_this_method": false, "net_moment_μB_per_formula_unit": 7.0, "magnetisation_T": 0.34, "site_moments_μB": {"Cm": 6.34}, "with_spin_orbit": {"sizes_of_spin_moments_μB": {"Cm": 6.17}, "net_spin_moment_μB_per_formula_unit": 6.83}, "without_it_on_the_same_k_points": {"sizes_of_spin_moments_μB": {"Cm": 6.34}, "net_spin_moment_μB_per_formula_unit": 7.0}, "list_of_orders": [{"order": "spins opposed in half of the Cm–Cm pairs at 6.99 Å", "energy_meV_per_magnetic_atom": -0.1}, {"order": "spins opposed in 2/3 of the Cm–Cm pairs at 6.99 Å", "energy_meV_per_magnetic_atom": 0.0}, {"order": "parallel spins", "energy_meV_per_magnetic_atom": 0}]}, "ground_state": {"method": "r²SCAN", "program": "dft", "energy_above_hull_meV_per_atom": 13}, "notes_on_the_results": {"notes": ["By their coarse meshes of k-points, the list's energies can be several meV off.", "The lowest orders that were compared lie within 1 meV per magnetic atom of each other, so in this method the crystal would order only below about 10 K, if at all, unless other pairs of spins couple more strongly.", "The magnetic order is undecided, since the lowest states are too close to rank with confidence. One of them has opposed spins and no net moment, and the values are for another.", "This is the lowest state found from three collinear starts. The list's distances and energies, per Cm, are from rougher runs with fewer k-points, on the structure relaxed from parallel spins. With the full k-points, and relaxed only where that promised a gain, the best other state lies within 0.1 meV per Cm of it. The gap depends on the order: in r²SCAN and on the same k-points, another state, with opposed spins and no net moment, has a gap that is 0.07 eV wider."]}}